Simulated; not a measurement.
{"series": "Pairs of S on a site of O with a defect on a site of Ga in β-Ga2O3, at the charge 0", "what_changes": "the partner", "about": "These values are gathered from the members' own records, and the series may have further members that aren't given here. A pair of members is compared in the methods that have both. The methods disagree on it if two put it in opposite orders, each by more than any stated margin, and it's otherwise too close to tell if one is within that margin. Signs are counted likewise. A percentage is null where the mean size is within the margin. Agreement between methods doesn't show that they're right.", "quantities": [{"quantity": "the relaxation volume, in Å³", "methods_and_checks": ["Plane-wave PAW DFT, from supercells' stresses, with each method on its own lattice. Against measurements, and as a share of their mean size, HSE06 missed the volumes of 12 dopants in Si, Ge, GaAs and diamond by 20% on average, the pressure shifts of 16 levels in Si, Ge, GaAs and InP by 19%, and the traceless dipoles of 6 defects in Si and diamond by 26%, with every clear sign right. Most of those levels' shifts are largely the band's own. No other host was checked, and so no oxide or nitride."], "members": [{"member": "Fe on a site of Ga", "HSE06": 12.5, "DD-r²SCAN": 12.7, "r²SCAN": 12.8}, {"member": "Li on a site of Ga", "HSE06": 8.1, "DD-r²SCAN": 7.4, "r²SCAN": 7.5}], "agreement": {"margin": 0.7, "all methods": {"on_each_member's_sign": {"agree": 2, "disagree": 0}, "on_each_pair's_order": {"agree": 1, "disagree": 0}}, "DD-r²SCAN against HSE06": {"on_each_member's_sign": {"agree": 2, "disagree": 0}, "on_each_pair's_order": {"agree": 1, "disagree": 0}, "mean_difference": -0.25, "mean_absolute_difference_as_percent_of_the_mean_size": 4.4, "mean_absolute_difference_in_changes_between_members_as_percent_of_their_mean_size": 20.5}, "r²SCAN against HSE06": {"on_each_member's_sign": {"agree": 2, "disagree": 0}, "on_each_pair's_order": {"agree": 1, "disagree": 0}, "mean_difference": -0.15, "mean_absolute_difference_as_percent_of_the_mean_size": 4.4, "mean_absolute_difference_in_changes_between_members_as_percent_of_their_mean_size": 20.5}}}]}